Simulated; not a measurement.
{"series": "On the (100) face of a rock-salt oxide, SiCl₄ converts the oxide: a metal atom leaves with Cl ligands, and the rest of the reagent stays", "what_changes": "the compound", "about": "These values are gathered from the members' own records, and the series may have further members that aren't given here. A pair of members is compared in the methods that have both. The methods disagree on it if two put it in opposite orders, each by more than any stated margin, and it's otherwise too close to tell if one is within that margin. Signs are counted likewise. A percentage is null where the mean size is within the margin. Agreement between methods doesn't show that they're right.", "quantities": [{"quantity": "the energy of the conversion, in eV", "methods_and_checks": ["A model of a step in thermal atomic layer etching. Materials and reagents are varied systematically, so this pair needn't be a known or workable etch. Each value is the energy of its equation's right side less the left, so a large positive one is a very unfavourable step. What isn't in square brackets is a gas. Each gas is the one written molecule, though some would condense or form dimers, as those of Al and Ga do strongly. A conversion counts from the free reagent and the bare surface, so it includes the binding of all that stays. The merely adsorbed reagent may lie far lower, so a negative value doesn't show that the oxide is etched. Plane-wave PAW DFT, with no zero-point terms. Learned potentials proposed the structures, r²SCAN+rVV10 converged them, and any other method is a single point on those. RPBE has no dispersion term, so can put a state that dispersion binds, as it does a large adsorbed molecule, far too high. This sort of step hasn't been checked against measurements on surfaces. With two or more ligands on the atom, one search alone can miss a far lower form. "], "members": [{"member": "CaO", "note": "[surface] + SiCl₄ → [converted surface, 2 Cl] + CaCl₂.", "r²SCAN+rVV10": -2.79, "HSE06-D3(BJ)": -3.01, "rev-vdW-DF2": -2.37, "RPBE": -2.53, "ωB97M-V": -2.97}, {"member": "CoO", "note": "[surface] + SiCl₄ → [converted surface, 2 Cl] + CoCl₂. HSE06-D3(BJ) and rev-vdW-DF2 are less sure here.", "r²SCAN+rVV10": -1.31, "HSE06-D3(BJ)": -1.47, "rev-vdW-DF2": -2.0, "RPBE": -1.59}, {"member": "MgO", "note": "[surface] + SiCl₄ → [converted surface, 2 Cl] + MgCl₂.", "r²SCAN+rVV10": -0.3, "HSE06-D3(BJ)": -0.49, "rev-vdW-DF2": -0.25, "RPBE": -0.05, "ωB97M-V": -0.52}, {"member": "MnO", "note": "[surface] + SiCl₄ → [converted surface, 2 Cl] + MnCl₂. HSE06-D3(BJ) is less sure here.", "r²SCAN+rVV10": -1.89, "HSE06-D3(BJ)": -2.17, "rev-vdW-DF2": -2.06, "RPBE": -1.8, "ωB97M-V": -1.56}, {"member": "NiO", "note": "[surface] + SiCl₄ → [converted surface, 2 Cl] + NiCl₂. HSE06-D3(BJ) is less sure here.", "r²SCAN+rVV10": -0.43, "HSE06-D3(BJ)": -0.82, "rev-vdW-DF2": -0.79, "RPBE": -0.57, "ωB97M-V": -0.71}], "agreement": {"margin": 0.03, "all methods but RPBE": {"on_each_member's_sign": {"agree": 5, "disagree": 0}, "on_each_pair's_order": {"agree": 10, "disagree": 0}}, "all methods": {"on_each_member's_sign": {"agree": 5, "disagree": 0}, "on_each_pair's_order": {"agree": 10, "disagree": 0}}, "HSE06-D3(BJ) against r²SCAN+rVV10": {"on_each_member's_sign": {"agree": 5, "disagree": 0}, "on_each_pair's_order": {"agree": 10, "disagree": 0}, "mean_difference": -0.248, "mean_absolute_difference_as_percent_of_the_mean_size": 18.5, "mean_absolute_difference_in_changes_between_members_as_percent_of_their_mean_size": 8.5}, "rev-vdW-DF2 against r²SCAN+rVV10": {"on_each_member's_sign": {"agree": 5, "disagree": 0}, "on_each_pair's_order": {"agree": 10, "disagree": 0}, "mean_difference": -0.15, "mean_absolute_difference_as_percent_of_the_mean_size": 25.1, "mean_absolute_difference_in_changes_between_members_as_percent_of_their_mean_size": 40.8}, "ωB97M-V against r²SCAN+rVV10": {"on_each_member's_sign": {"agree": 4, "disagree": 0}, "on_each_pair's_order": {"agree": 6, "disagree": 0}, "mean_difference": -0.0875, "mean_absolute_difference_as_percent_of_the_mean_size": 18.7, "mean_absolute_difference_in_changes_between_members_as_percent_of_their_mean_size": 20.9}, "RPBE against r²SCAN+rVV10": {"on_each_member's_sign": {"agree": 5, "disagree": 0}, "on_each_pair's_order": {"agree": 10, "disagree": 0}, "mean_difference": 0.036, "mean_absolute_difference_as_percent_of_the_mean_size": 15.2, "mean_absolute_difference_in_changes_between_members_as_percent_of_their_mean_size": 22.8}}}]}